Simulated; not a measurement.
{"formula": "Ac3Al5SnO14", "space_group": "P321", "property": "orbital make-up of the electronic states", "method": {"name": "r²SCAN, with Löwdin's projections of the states", "program": "our DFT code", "known_error": "In our tests on 61 crystals, our DFT code and VASP agreed within 0.05 eV on a centre and 1 point on a share nine times in ten, but another choice of orbitals often changes a share by 10 to 60% of itself, and typically moves a centre by 0.1 eV, or by 0.3 for an early metal's d and 0.7 for a metal's p."}, "notes": ["Our DFT code projects the states on free atoms' orbitals, made orthogonal by Löwdin's method, and our own script averages over energy, so counts and shares are approximate.", "A shell's centre is the mean energy of the middle 80% of its filled states, over all its element's atoms, and its marks are the means around their 10% and 90% points. Its count includes its share of the bonds, so a formally empty shell has one too.", "What a shell has below the lowest energy that is counted, as in the 2s bands of N, O and F, is left out, so its count can be short.", "Energies are from the valence-band top, and states are counted down to −12 eV, or −17 for Sn 5s. A shell may have gaps between its marks, so its centre is a mean and needn't be a level. Weight in a distant band can pull a mark far out, and the centre too.", "The shares of the highest filled and the lowest empty state are means over any states that are degenerate with them. Those within 0.3 eV can differ, since a flatter band nearby can outweigh that state.", "The d shell of Ac is wide enough to take in part of the neighbours' states, so its weight in the filled states can be too high.", "The f shell of Ac is empty in the free atom, so its count is mixed in from other states, and its weight in the filled states depends much on the projection.", "These states are calculated without spin–orbit coupling, which would split Sn 5p.", "The remaining notes are on the crystal's structure and ground state.", "The gap in r²SCAN is typically 20 to 30% too narrow, by our tests."], "caution": "Some of these results are doubtful; see the notes after them.", "values": {"filled_shells": {"Al 3p": {"electrons_per_atom": 0.7, "centre_eV": -2.93, "lower_mark_eV": -4.4, "upper_mark_eV": -1.5}, "Ac 6d": {"electrons_per_atom": 1.0, "centre_eV": -2.25, "lower_mark_eV": -4.3, "upper_mark_eV": -0.7}, "Ac 5f": {"electrons_per_atom": 0.4, "centre_eV": -1.89, "lower_mark_eV": -4.6, "upper_mark_eV": -0.4}, "Sn 5s": {"electrons_per_atom": 0.6, "centre_eV": -5.91, "lower_mark_eV": -6.2, "upper_mark_eV": -4.2}, "Sn 5p": {"electrons_per_atom": 0.9, "centre_eV": -3.29, "lower_mark_eV": -4.3, "upper_mark_eV": -1.7}, "O 2p": {"electrons_per_atom": 5.1, "centre_eV": -1.85, "lower_mark_eV": -4.2, "upper_mark_eV": -0.4}}, "shares_within_0.3_eV_of_the_valence_band_top_percent": {"O 2p": 94, "Ac 5f": 1, "Ac 6d": 1, "Al 3p": 1, "the rest": 3}, "shares_within_0.3_eV_of_the_conduction_band_bottom_percent": {"Ac 6d": 15, "Sn 5s": 11, "O 2p": 9, "Ac 5f": 1, "Al 3p": 1, "the rest": 63}, "shares_of_the_highest_filled_state_percent": {"O 2p": 96, "Ac 5f": 1, "Ac 6d": 1, "Al 3p": 1, "the rest": 2}, "shares_of_the_lowest_empty_state_percent": {"Ac 6d": 13, "Sn 5s": 10, "O 2p": 6, "Ac 5f": 1, "the rest": 69}}, "structure": {"cell": {"a": 8.341, "c": 5.1}, "sites": [["Al", "2d", "1/3", "2/3", 0.0263], ["Al", "3e", 0.2518, 0, 0], ["Ac", "3f", 0.5725, 0, 0.5], ["Sn", "1b", 0, 0, 0.5], ["O", "2d", "1/3", "2/3", 0.6861], ["O", "6g", 0.0995, 0.8717, 0.7421], ["O", "6g", 0.1577, 0.4606, 0.1665]], "relaxed_in": "r²SCAN", "starting_structure": "a guess, made by putting other elements into another crystal's structure, and relaxing or resizing it with learned potentials"}, "ground_state": {"method": "r²SCAN", "program": "our DFT code", "energy_above_hull_meV_per_atom": 0, "magnetic_order": "none"}, "notes_on_the_results": {"notes": ["The rest of the states lies in shells that aren't named, such as most elements' outer s, or in no orbital, as between the atoms. At the conduction-band bottom it is so large that the named shells are a poor description. Most metals' empty p shells aren't projected on, so their neighbours' counts and shares take in part of that weight."]}, "run_times": {"this_property": ["Our DFT code, r²SCAN single point with density of states (23 atoms, 80 k-points, 704-point k-mesh for the density of states): 97 s on 16 vCPUs (Intel Xeon)."]}}